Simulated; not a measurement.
{"formula": "Ag2Hf3OF12", "space_group": "R-3m", "property": "Bader charges", "method": {"name": "r²SCAN, with Bader's analysis of the density", "program": "our DFT code", "known_error": "In our tests on over 100 crystals, our DFT code's and VASP's mean charges of an element differed by 0.01 e in the median, and by about 0.3 e at most, in perchlorates, where our DFT code's match a calculation with all the electrons."}, "notes": ["A Bader charge is not an oxidation state: in a salt it's usually smaller, and in an alloy it also counts how the atoms share the space.", "Our own script averages the atoms' charges, and gives any maximum of the density on a bond between two like atoms of a non-metal or metalloid to those atoms.", "The values leave out spin–orbit coupling.", "The remaining notes are on the crystal's structure and ground state.", "r²SCAN puts Cu's and Ag's filled d levels too high, so such a compound's gap is typically 1 to 2 eV too narrow, and can close."], "values": {"mean_charges_e": {"Ag": 0.85, "Hf": 2.9, "O": -1.31, "F": -0.76}, "mean_basin_volumes_Å3": {"Ag": 19.5, "Hf": 9.2, "O": 12.4, "F": 12.2}}, "structure": {"cell": {"a": 7.605, "c": 27.001}, "sites": [["Ag", "3a", 0, 0, 0], ["Ag", "3b", 0, 0, 0.5], ["Ag", "6c", 0, 0, 0.134], ["Hf", "18h", 0.1515, 0.8485, 0.2671], ["O", "6c", 0, 0, 0.2833], ["F", "18f", 0.347, 0, 0], ["F", "18h", 0.1119, 0.8881, 0.5877], ["F", "18h", 0.1433, 0.8567, 0.194], ["F", "18h", 0.1606, 0.8394, 0.9185]], "relaxed_in": "r²SCAN", "starting_structure": "a guess, made by putting other elements into another crystal's structure, and relaxing or resizing it with learned potentials"}, "ground_state": {"method": "r²SCAN", "program": "our DFT code", "energy_above_hull_meV_per_atom": 0, "magnetic_order": "none"}, "run_times": {"this_property": ["Our DFT code, r²SCAN single point with Bader charges (36 atoms, 108 k-points): 16 s on 16 vCPUs (AMD EPYC)."]}}